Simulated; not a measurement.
{"series": "Adsorption of compounds of Al on hydroxylated monoclinic ZrO₂(-111), with 4.5 bridging OH per nm²", "what_changes": "the ligands", "about": "These values are gathered from the members' own records, and the series may have further members that aren't given here. A pair of members is compared in the methods that have both. The methods disagree on it if two put it in opposite orders, each by more than any stated margin, and it's otherwise too close to tell if one is within that margin. Signs are counted likewise. A percentage is null where the mean size is within the margin. Agreement between methods doesn't show that they're right.", "quantities": [{"quantity": "adsorption energy, in eV", "methods_and_checks": ["Plane-wave PAW DFT, with one adsorbate in a periodic slab's cell. A learned potential proposed the poses, r²SCAN+rVV10 relaxed the best, and the other functionals took its lowest structure, which they relaxed again on metals and left as it was elsewhere, so another form may be lower in them. Each value is for the lowest structure found in which the adsorbate stays whole, counted from the clean slab and the free adsorbate, and is negative for binding. A member that reacted in every start, or in effect in its lowest structure, is missing. Reactions weren't searched for and no barrier was calculated, so a member with no remark on a lower product may be only metastable too. Members can also differ in their cell, as each one's coverage shows, and unlike surfaces in their slab's thickness and in how fully they're ended."], "members": [{"member": "AlCl3", "note": "0.8 per nm²; Cl bonded to the surface's Zr at 2.70 Å, hydrogen-bonded, with 1 Zr–O bond of the slab opened; counted from the monomer, though its vapour can be largely dimers; its class is unchecked against measurements", "r²SCAN+rVV10": -3.71, "rev-vdW-DF2": -3.27, "RPBE-D3": -3.01, "HSE06-D3": -4.07, "ωB97M-V": -3.81}, {"member": "AlMeCl2", "note": "0.8 per nm²; Cl bonded to the surface's Zr at 2.68 Å, hydrogen-bonded, with 1 Zr–O bond of the slab opened; counted from the monomer, though its vapour can be largely dimers; its class is unchecked against measurements", "r²SCAN+rVV10": -3.34, "rev-vdW-DF2": -2.91, "RPBE-D3": -2.68, "HSE06-D3": -3.65, "ωB97M-V": -3.42}, {"member": "AlHMe2", "note": "0.8 per nm²; H bonded to the surface's Zr at 1.98 Å, with 1 Zr–O bond of the slab opened; counted from the monomer, though its vapour can be largely dimers; its class is unchecked against measurements", "r²SCAN+rVV10": -2.69, "rev-vdW-DF2": -2.28, "RPBE-D3": -2.15, "HSE06-D3": -2.93, "ωB97M-V": -2.67}, {"member": "AlMe2Cl", "note": "0.8 per nm²; Cl bonded to the surface's Zr at 2.74 Å, hydrogen-bonded, with 1 Al–Cl bond much stretched, with 1 Zr–O bond of the slab opened; counted from the monomer, though its vapour can be largely dimers; its class is unchecked against measurements; its own record has a doubt", "r²SCAN+rVV10": -2.84, "rev-vdW-DF2": -2.41, "RPBE-D3": -2.27, "HSE06-D3": -3.07, "ωB97M-V": -2.93}, {"member": "AlMe2(OiPr)", "note": "0.8 per nm²; O bonded to the surface's Zr at 2.22 Å, with 1 Zr–O bond of the slab opened; counted from the monomer, though its vapour can be largely dimers; its class is unchecked against measurements", "r²SCAN+rVV10": -3.15, "rev-vdW-DF2": -2.71, "RPBE-D3": -2.68, "HSE06-D3": -3.35, "ωB97M-V": -3.22}, {"member": "AlEt3", "note": "0.8 per nm²; Al bonded to the surface's O at 1.87 Å, with 1 Zr–O bond of the slab opened; counted from the monomer, though its vapour can be largely dimers; its class is unchecked against measurements", "r²SCAN+rVV10": -2.24, "rev-vdW-DF2": -1.86, "RPBE-D3": -1.92, "HSE06-D3": -2.46, "ωB97M-V": -2.29}, {"member": "Al(NMe2)3", "note": "0.8 per nm²; N bonded to the surface's Zr at 2.38 Å, with 1 Zr–O bond of the slab opened; counted from the monomer, though its vapour can be largely dimers; its class is unchecked against measurements", "r²SCAN+rVV10": -3.43, "rev-vdW-DF2": -2.91, "RPBE-D3": -2.97, "HSE06-D3": -3.69, "ωB97M-V": -3.58}], "agreement": {"margin": 0.05, "all methods": {"on_each_member's_sign": {"agree": 7, "disagree": 0}, "on_each_pair's_order": {"agree": 18, "disagree": 0, "too_close_to_tell": 3}}, "rev-vdW-DF2 against r²SCAN+rVV10": {"on_each_member's_sign": {"agree": 7, "disagree": 0}, "on_each_pair's_order": {"agree": 20, "disagree": 0, "too_close_to_tell": 1}, "mean_difference": 0.436, "mean_absolute_difference_as_percent_of_the_mean_size": 14.3, "mean_absolute_difference_in_changes_between_members_as_percent_of_their_mean_size": 7.7}, "RPBE-D3 against r²SCAN+rVV10": {"on_each_member's_sign": {"agree": 7, "disagree": 0}, "on_each_pair's_order": {"agree": 19, "disagree": 0, "too_close_to_tell": 2}, "mean_difference": 0.531, "mean_absolute_difference_as_percent_of_the_mean_size": 17.4, "mean_absolute_difference_in_changes_between_members_as_percent_of_their_mean_size": 25.7}, "HSE06-D3 against r²SCAN+rVV10": {"on_each_member's_sign": {"agree": 7, "disagree": 0}, "on_each_pair's_order": {"agree": 20, "disagree": 0, "too_close_to_tell": 1}, "mean_difference": -0.26, "mean_absolute_difference_as_percent_of_the_mean_size": 8.5, "mean_absolute_difference_in_changes_between_members_as_percent_of_their_mean_size": 10.8}, "ωB97M-V against r²SCAN+rVV10": {"on_each_member's_sign": {"agree": 7, "disagree": 0}, "on_each_pair's_order": {"agree": 21, "disagree": 0}, "mean_difference": -0.0743, "mean_absolute_difference_as_percent_of_the_mean_size": 2.6, "mean_absolute_difference_in_changes_between_members_as_percent_of_their_mean_size": 9.9}}}]}